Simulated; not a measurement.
{"formula": "LaAgGa3", "space_group": "I-4m2", "property": "plasma frequency and Fermi velocity", "method": {"name": "r²SCAN", "program": "The DFT code and BoltzTraP2 26.3.1", "known_error": "In our tests on 28 metals, its plasma frequencies missed the measured ones by 13% in the median and were mostly too high, most of all in the magnets Fe and FeSn, at 1.7 and 2.6 times the measured."}, "notes": ["BoltzTraP2 interpolated the bands from 444 irreducible k-points. The sums over the Fermi surface are at 300 K, without spin–orbit coupling. The plasma frequency is Drude's, unscreened. All electrons are taken to have one mean free path λ, which isn't calculated. Correlations that make electrons heavier are left out."], "caution": "The crystal's structure or ground state is in some doubt; see the notes after the results.", "values": {"plasma_frequency_eV": 4.4, "rms_fermi_velocity_1e5_m_per_s": 7.43, "resistivity_times_mean_free_path_1e-16_ohm_m2": 19.7, "lowest_plasma_frequency_eV": 3.91, "highest_plasma_frequency_eV": 4.62, "resistivity_times_mean_free_path_along_best_axis_1e-16_ohm_m2": 19.0, "resistivity_times_mean_free_path_along_worst_axis_1e-16_ohm_m2": 21.2}, "structure": {"cell": {"a": 4.338, "c": 10.858}, "sites": [["La", "2a", 0, 0, 0], ["Ag", "2c", 0, 0.5, 0.25], ["Ga", "2d", 0, 0.5, 0.75], ["Ga", "4e", 0, 0, 0.3856]], "relaxed_in": "r²SCAN", "starting_structure": "a guess, made by putting other elements into another crystal's structure, and relaxing or resizing it with learned potentials"}, "ground_state": {"method": "r²SCAN", "program": "dft", "energy_above_hull_meV_per_atom": 0, "magnetic_order": "none"}, "notes_on_the_results": {"notes": ["The plasma frequency is 4.62 eV in the ab plane and 3.91 along c, with a root mean square of 4.40. On their own k-mesh, these sums have 0.27 states per eV and atom at the Fermi level.", "The resistivity times λ is 19.0 × 10⁻¹⁶ Ω m² in the ab plane and 21.2 along c, with a harmonic mean of 19.7.", "The remaining notes are on the crystal's structure and ground state.", "Learned potentials relaxed some other structures of this formula and put them higher, and DFT didn't calculate them, so one may still be lower."]}, "run_times": {"this_property": ["r²SCAN single point with band energies, 4 runs (5 atoms, 512 k-points): from 17 s (bands at 89 k-points) to 28 s (bands at 320 k-points) on 4 vCPUs (AMD EPYC), summing to 92 s.", "r²SCAN single point with band energies (5 atoms, 512 k-points, bands at 444 k-points): 12 s on 16 vCPUs (AMD EPYC).", "BoltzTraP2, band interpolation and Boltzmann transport, 3 runs (5 atoms, 3 bands): from 5 s (89 irreducible k-points) to 8 s (444 irreducible k-points) on 4 vCPUs (AMD EPYC), summing to 20 s.", "Together these used 11 vCPU-minutes."]}}